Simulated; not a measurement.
{"series": "Thermal ALD from Ir(acac)(CO)2 and O2 and then H2", "what_changes": "the film or its face", "about": "These values are gathered from the members' own records, and the series may have further members that aren't given here. A pair of members is compared in the methods that have both. The methods disagree on it if two put it in opposite orders, each by more than any stated margin, and it's otherwise too close to tell if one is within that margin. Signs are counted likewise. A percentage is null where the mean size is within the margin. Agreement between methods doesn't show that they're right.", "quantities": [{"quantity": "the lowest temperature at which the film grows, limited or not, in K", "methods_and_checks": ["Our own mean-field simulations of thermal ALD on one face of the film, every 25 °C from 50 to 650 °C, with rate constants from plane-wave DFT: rev-vdW-DF2's structures and vibrations, and each functional's single points. Doses are 10 Pa of the precursor for 2 s and 100 Pa of each co-reactant for 10 s. optB88-vdW is close kin to rev-vdW-DF2, and RPBE has no dispersion, which can give a molecule a false barrier to landing. The model has only the film's own surface and buries free carbon only where a quantity says so, so it can miss the decomposition that ends a real window. It assumes that by-products never return, so that an uphill cycle can run, that a dose of Si or B limits itself, and that just one layer of a compound film can react in a cycle, and mixes freely. It also assumes that H and a co-reactant's own species don't crowd the precursor's, though in DFT's layers they do. Many windows rest on that, so a note gives rev-vdW-DF2's value with shared crowding where it differs. Each cycle has its own list of steps, whose choice can change a carbon-bearing precursor's growth hundreds of times, and decide whether there is any. A full layer can jam, since a step's products need their whole size in it, which can give a false lack of growth. Growth can be very sensitive to those sizes: making one residue 7% smaller cut one cycle's a hundredfold, and giving fragments that differ only in H their own sizes, in place of one, moved some onsets by over 200 K, in several functionals alike. Growth counts as the film's where it's near its composition, the precursor doesn't go on depositing with its residues, and no one foreign solid stays favoured, with over one atom a nm² of its foreign elements on the face, through all the doses (in unlimited growth, the precursor's) of the last cycle, or of most of the last ones where they swing. One usually is after some dose, so a real film may be impure. Growth doesn't count as self-limited where a longer dose of the precursor, or of a co-reactant with Al or Zn, was found to raise the deposit steeply, to several layers. All four functionals put every checked deposition from a halide, a carbonyl or RuO4 too far uphill, by about half of its enthalpy's mean size, so a lack of growth, or etching, may be false even where they agree. This model missed our pass mark against published processes (70% of each outcome right, and temperatures within 50 K, better than guessing their median and 75% in order). So did an earlier version, whose cases guided its changes. It ran at its own doses, on flat faces, and is fitted to no case, but wasn't built blind to any. Growth counted, self-limited or not, at any temperature that the paper tried, unless one foreign solid stayed favoured. The figures are rev-vdW-DF2's. Its new cases are too few for a pass. Of 6 processes that grew the metal, it grew it in 3, but all of those are just old cases with one more dose. In 6 that grew an oxide or a nitride, it grew no metal, but nothing else either. For 7 precursors, its temperatures of decomposition were a mean 219 K from the published ones (42% of the absolute temperature; +162 K with its sign), or 120 K (23%; +40 K) if their carbon can become graphite, against 85 K for guessing their median. Many of the published ones are only upper bounds, and one is disputed. On the old cases, which are no test of the changes, it grew the metal in 19 of the 24 that did (RPBE in 4, and rev-vdW-DF2 in 2 if every adsorbate crowds every other), and wrongly in 3 of the 11 that didn't. It was off by 78 K (16%; +58 K) in 18 lowest reported temperatures of growth, against 47 K for guessing, and by 267 K (50%; +255 K) in 8 of decomposition, or 126 K (24%; +37 K) with graphite, against 86 K. Temperatures outside 50 to 650 °C count as those ends, and without graphite 9 of the 15 precursors didn't decompose below 650 °C. Most of the processes that grew the metal burn the ligands of Ru, Rh or Ir, and none confirms the model's growth from a chloride, or of a silicide or an aluminide. The model also missed our pass mark on published processes for Co, Cu, Ni, Pt, W and four nitrides, with no silicide or aluminide among them. They were listed beforehand, but the model was then changed after runs on closely related cycles, and a few weren't calculated. In rev-vdW-DF2 it grew the metal in 13 of 15 that did (7 if every adsorbate crowds every other, and 4 in RPBE), though two of those were only a Cu precursor's own decomposition. The count stayed at 13 until more of nitrogen's steps were added, which made it 14, but that came after these results had been seen, so the gain is no test. It grew the metal in just 2 of 12 more that had been set aside as poorer tests. It grew a conducting nitride in 2 of 10 that did, and only from 450 °C. Of 28 that gave an oxide, another nitride or nothing, it wrongly grew the conductor in 11 (4 with that crowding), and nothing in 14. With O₂ or O₃ as the only co-reactant, all 12 processes of Co, Cu, Ni and W really gave oxides, but it gave the metal in 7. It was off by a mean 122 K (23% of the absolute temperature; +89 K with its sign) in 11 lowest reported temperatures of growth, most of all on the nitrides, against 79 K for guessing their median. In 11 temperatures of decomposition, many only bounds and none on Cu or Ni, it was off by 264 K (51%; +264 K), or 135 K (26%; +84 K) with graphite, against 66 K. Those figures count as 650 °C the 2 that didn't grow below that, and the 7 that didn't decompose (1 with graphite)."], "members": [{"member": "Ir(100)", "note": "None up to 923 K in RPBE. Perhaps lower in rev-vdW-DF2 and r²SCAN+rVV10. With shared crowding, 498 K. At 225 °C rev-vdW-DF2 favours solid C after Ir(acac)(CO)2, by 1.11 eV an atom; and IrO2 after O2, by 0.49 eV an atom. The model keeps such atoms on top, for another dose to remove, so a real film may be less pure, or that solid. The precursor's carbon has no sink in the model's main runs, so any that stays shuts the face, and limits the growth by assumption. A lack of deposition by the precursor alone, or a window's upper end, is therefore no sign that it's stable. In the other limit, if its carbon can also become graphite with no barrier, which may be too easy, the precursor alone first goes on depositing at 175 °C in rev-vdW-DF2. Only bare C atoms and chains become graphite, so any other fragments can jam the face, and delay that by over 100 K. IrO2 or IrO3 leaves as fast as its vapour pressure in the model allows at 325 to 650 °C in rev-vdW-DF2; 500 to 650 °C in r²SCAN+rVV10; 350 to 650 °C in optB88-vdW. That rate is an upper bound, and the pressure can be several powers of ten off, so any etching, onset or end of growth there is unsure. Up to 400 °C the film is etched as IrO3 in only some functionals (400 °C in rev-vdW-DF2; 50 to 400 °C in RPBE), so that may be their error. At 50 °C that gas's vapour pressure is about 1e-21 Pa in rev-vdW-DF2, 1e-30 Pa in r²SCAN+rVV10, 1e-22 Pa in optB88-vdW and 1e2 Pa in RPBE.", "rev-vdW-DF2": 323.0, "r²SCAN+rVV10": 323.0, "optB88-vdW": 348.0}, {"member": "Ir(111)", "note": "None up to 923 K in RPBE. With shared crowding, none. At 225 °C rev-vdW-DF2 favours solid C after Ir(acac)(CO)2, by 0.89 eV an atom; and IrO2 after O2, by 0.47 eV an atom. The model keeps such atoms on top, for another dose to remove, so a real film may be less pure, or that solid. The precursor's carbon has no sink in the model's main runs, so any that stays shuts the face, and limits the growth by assumption. A lack of deposition by the precursor alone, or a window's upper end, is therefore no sign that it's stable. In the other limit, if its carbon can also become graphite with no barrier, which may be too easy, the precursor alone first goes on depositing at 175 °C in rev-vdW-DF2. Only bare C atoms and chains become graphite, so any other fragments can jam the face, and delay that by over 100 K. IrO2 or IrO3 leaves as fast as its vapour pressure in the model allows at 325 to 650 °C in rev-vdW-DF2; 500 to 650 °C in r²SCAN+rVV10; 325 to 650 °C in optB88-vdW. That rate is an upper bound, and the pressure can be several powers of ten off, so any etching, onset or end of growth there is unsure. Up to 400 °C the film is etched as IrO3 in only some functionals (50 to 400 °C in RPBE), so that may be their error. At 50 °C that gas's vapour pressure is about 1e-21 Pa in rev-vdW-DF2, 1e-30 Pa in r²SCAN+rVV10, 1e-22 Pa in optB88-vdW and 1e2 Pa in RPBE.", "rev-vdW-DF2": 398.0, "r²SCAN+rVV10": 398.0, "optB88-vdW": 448.0}, {"member": "Ir(211)", "note": "With shared crowding, 498 K. At 275 °C rev-vdW-DF2 favours solid C after Ir(acac)(CO)2, by 1.14 eV an atom; and IrO2 after O2, by 0.44 eV an atom. The model keeps such atoms on top, for another dose to remove, so a real film may be less pure, or that solid. In the model all sites are alike, and each fragment and top has the best place that was found, so on this face every site can act as the step's edge, and the terraces have no paths of their own. As the precursor lands, a ligand already lets go of much of its hold on the metal, so its binding includes that, and its first barriers aren't those of the whole molecule. Whether a search finds such a form is partly chance, and can make similar precursors' binding differ by over 2 eV. The precursor's carbon has no sink in the model's main runs, so any that stays shuts the face, and limits the growth by assumption. A lack of deposition by the precursor alone, or a window's upper end, is therefore no sign that it's stable. In the other limit, if its carbon can also become graphite with no barrier, which may be too easy, the precursor alone first goes on depositing at 200 °C in rev-vdW-DF2. Only bare C atoms and chains become graphite, so any other fragments can jam the face, and delay that by over 100 K. IrO2 or IrO3 leaves as fast as its vapour pressure in the model allows at 325 to 650 °C in rev-vdW-DF2; 500 to 650 °C in r²SCAN+rVV10; 325 to 650 °C in optB88-vdW. That rate is an upper bound, and the pressure can be several powers of ten off, so any etching, onset or end of growth there is unsure. At 100 °C that gas's vapour pressure is about 1e-16 Pa in rev-vdW-DF2, 1e-25 Pa in r²SCAN+rVV10, 1e-17 Pa in optB88-vdW and 1e3 Pa in RPBE.", "rev-vdW-DF2": 423.0, "r²SCAN+rVV10": 398.0, "optB88-vdW": 448.0, "RPBE": 423.0}], "agreement": {"margin": 25.0, "all methods but RPBE": {"on_each_member's_sign": {"agree": 3, "disagree": 0}, "on_each_pair's_order": {"agree": 2, "disagree": 0, "too_close_to_tell": 1}}, "all methods": {"on_each_member's_sign": {"agree": 3, "disagree": 0}, "on_each_pair's_order": {"agree": 2, "disagree": 0, "too_close_to_tell": 1}}, "r²SCAN+rVV10 against rev-vdW-DF2": {"on_each_member's_sign": {"agree": 3, "disagree": 0}, "on_each_pair's_order": {"agree": 2, "disagree": 0, "too_close_to_tell": 1}, "mean_difference": -8.33, "mean_absolute_difference_as_percent_of_the_mean_size": 2.2, "mean_absolute_difference_in_changes_between_members_as_percent_of_their_mean_size": 25.0}, "optB88-vdW against rev-vdW-DF2": {"on_each_member's_sign": {"agree": 3, "disagree": 0}, "on_each_pair's_order": {"agree": 2, "disagree": 0, "too_close_to_tell": 1}, "mean_difference": 33.3, "mean_absolute_difference_as_percent_of_the_mean_size": 8.7, "mean_absolute_difference_in_changes_between_members_as_percent_of_their_mean_size": 25.0}}}, {"quantity": "the lowest temperature at which the precursor by itself goes on depositing its metal, or a carbide, nitride, oxide or phosphide of it, in K", "methods_and_checks": ["Our own mean-field simulations of thermal ALD on one face of the film, every 25 °C from 50 to 650 °C, with rate constants from plane-wave DFT: rev-vdW-DF2's structures and vibrations, and each functional's single points. Doses are 10 Pa of the precursor for 2 s and 100 Pa of each co-reactant for 10 s. optB88-vdW is close kin to rev-vdW-DF2, and RPBE has no dispersion, which can give a molecule a false barrier to landing. The model has only the film's own surface and buries free carbon only where a quantity says so, so it can miss the decomposition that ends a real window. It assumes that by-products never return, so that an uphill cycle can run, that a dose of Si or B limits itself, and that just one layer of a compound film can react in a cycle, and mixes freely. It also assumes that H and a co-reactant's own species don't crowd the precursor's, though in DFT's layers they do. Many windows rest on that, so a note gives rev-vdW-DF2's value with shared crowding where it differs. Each cycle has its own list of steps, whose choice can change a carbon-bearing precursor's growth hundreds of times, and decide whether there is any. A full layer can jam, since a step's products need their whole size in it, which can give a false lack of growth. Growth can be very sensitive to those sizes: making one residue 7% smaller cut one cycle's a hundredfold, and giving fragments that differ only in H their own sizes, in place of one, moved some onsets by over 200 K, in several functionals alike. Growth counts as the film's where it's near its composition, the precursor doesn't go on depositing with its residues, and no one foreign solid stays favoured, with over one atom a nm² of its foreign elements on the face, through all the doses (in unlimited growth, the precursor's) of the last cycle, or of most of the last ones where they swing. One usually is after some dose, so a real film may be impure. Growth doesn't count as self-limited where a longer dose of the precursor, or of a co-reactant with Al or Zn, was found to raise the deposit steeply, to several layers. All four functionals put every checked deposition from a halide, a carbonyl or RuO4 too far uphill, by about half of its enthalpy's mean size, so a lack of growth, or etching, may be false even where they agree. This model missed our pass mark against published processes (70% of each outcome right, and temperatures within 50 K, better than guessing their median and 75% in order). So did an earlier version, whose cases guided its changes. It ran at its own doses, on flat faces, and is fitted to no case, but wasn't built blind to any. Growth counted, self-limited or not, at any temperature that the paper tried, unless one foreign solid stayed favoured. The figures are rev-vdW-DF2's. Its new cases are too few for a pass. Of 6 processes that grew the metal, it grew it in 3, but all of those are just old cases with one more dose. In 6 that grew an oxide or a nitride, it grew no metal, but nothing else either. For 7 precursors, its temperatures of decomposition were a mean 219 K from the published ones (42% of the absolute temperature; +162 K with its sign), or 120 K (23%; +40 K) if their carbon can become graphite, against 85 K for guessing their median. Many of the published ones are only upper bounds, and one is disputed. On the old cases, which are no test of the changes, it grew the metal in 19 of the 24 that did (RPBE in 4, and rev-vdW-DF2 in 2 if every adsorbate crowds every other), and wrongly in 3 of the 11 that didn't. It was off by 78 K (16%; +58 K) in 18 lowest reported temperatures of growth, against 47 K for guessing, and by 267 K (50%; +255 K) in 8 of decomposition, or 126 K (24%; +37 K) with graphite, against 86 K. Temperatures outside 50 to 650 °C count as those ends, and without graphite 9 of the 15 precursors didn't decompose below 650 °C. Most of the processes that grew the metal burn the ligands of Ru, Rh or Ir, and none confirms the model's growth from a chloride, or of a silicide or an aluminide. The model also missed our pass mark on published processes for Co, Cu, Ni, Pt, W and four nitrides, with no silicide or aluminide among them. They were listed beforehand, but the model was then changed after runs on closely related cycles, and a few weren't calculated. In rev-vdW-DF2 it grew the metal in 13 of 15 that did (7 if every adsorbate crowds every other, and 4 in RPBE), though two of those were only a Cu precursor's own decomposition. The count stayed at 13 until more of nitrogen's steps were added, which made it 14, but that came after these results had been seen, so the gain is no test. It grew the metal in just 2 of 12 more that had been set aside as poorer tests. It grew a conducting nitride in 2 of 10 that did, and only from 450 °C. Of 28 that gave an oxide, another nitride or nothing, it wrongly grew the conductor in 11 (4 with that crowding), and nothing in 14. With O₂ or O₃ as the only co-reactant, all 12 processes of Co, Cu, Ni and W really gave oxides, but it gave the metal in 7. It was off by a mean 122 K (23% of the absolute temperature; +89 K with its sign) in 11 lowest reported temperatures of growth, most of all on the nitrides, against 79 K for guessing their median. In 11 temperatures of decomposition, many only bounds and none on Cu or Ni, it was off by 264 K (51%; +264 K), or 135 K (26%; +84 K) with graphite, against 66 K. Those figures count as 650 °C the 2 that didn't grow below that, and the 7 that didn't decompose (1 with graphite)."], "members": [{"member": "Ir(100)", "note": "No temperature can be given in rev-vdW-DF2, r²SCAN+rVV10, optB88-vdW and RPBE. The precursor's carbon has no sink in the model's main runs, so any that stays shuts the face, and limits the growth by assumption. A lack of deposition by the precursor alone, or a window's upper end, is therefore no sign that it's stable. In the other limit, if its carbon can also become graphite with no barrier, which may be too easy, the precursor alone first goes on depositing at 175 °C in rev-vdW-DF2. Only bare C atoms and chains become graphite, so any other fragments can jam the face, and delay that by over 100 K."}, {"member": "Ir(111)", "note": "No temperature can be given in RPBE. The precursor's carbon has no sink in the model's main runs, so any that stays shuts the face, and limits the growth by assumption. A lack of deposition by the precursor alone, or a window's upper end, is therefore no sign that it's stable. In the other limit, if its carbon can also become graphite with no barrier, which may be too easy, the precursor alone first goes on depositing at 175 °C in rev-vdW-DF2. Only bare C atoms and chains become graphite, so any other fragments can jam the face, and delay that by over 100 K.", "rev-vdW-DF2": 573.0, "r²SCAN+rVV10": 598.0, "optB88-vdW": 573.0}, {"member": "Ir(211)", "note": "No temperature can be given in RPBE. With shared crowding, 648 K. In the model all sites are alike, and each fragment and top has the best place that was found, so on this face every site can act as the step's edge, and the terraces have no paths of their own. As the precursor lands, a ligand already lets go of much of its hold on the metal, so its binding includes that, and its first barriers aren't those of the whole molecule. Whether a search finds such a form is partly chance, and can make similar precursors' binding differ by over 2 eV. The precursor's carbon has no sink in the model's main runs, so any that stays shuts the face, and limits the growth by assumption. A lack of deposition by the precursor alone, or a window's upper end, is therefore no sign that it's stable. In the other limit, if its carbon can also become graphite with no barrier, which may be too easy, the precursor alone first goes on depositing at 200 °C in rev-vdW-DF2. Only bare C atoms and chains become graphite, so any other fragments can jam the face, and delay that by over 100 K.", "rev-vdW-DF2": 898.0, "r²SCAN+rVV10": 823.0, "optB88-vdW": 523.0}], "agreement": {"margin": 25.0, "all methods": {"on_each_member's_sign": {"agree": 2, "disagree": 0}, "on_each_pair's_order": {"agree": 0, "disagree": 1}}, "r²SCAN+rVV10 against rev-vdW-DF2": {"on_each_member's_sign": {"agree": 2, "disagree": 0}, "on_each_pair's_order": {"agree": 1, "disagree": 0}, "mean_difference": -25.0, "mean_absolute_difference_as_percent_of_the_mean_size": 6.8, "mean_absolute_difference_in_changes_between_members_as_percent_of_their_mean_size": 30.8}, "optB88-vdW against rev-vdW-DF2": {"on_each_member's_sign": {"agree": 2, "disagree": 0}, "on_each_pair's_order": {"agree": 0, "disagree": 1}, "mean_difference": -188.0, "mean_absolute_difference_as_percent_of_the_mean_size": 25.5, "mean_absolute_difference_in_changes_between_members_as_percent_of_their_mean_size": 115.4}}}, {"quantity": "the lowest temperature at which one dose of the precursor by itself leaves a C atom a nm² in broken ligands, in K", "methods_and_checks": ["Our own mean-field simulations of thermal ALD on one face of the film, every 25 °C from 50 to 650 °C, with rate constants from plane-wave DFT: rev-vdW-DF2's structures and vibrations, and each functional's single points. Doses are 10 Pa of the precursor for 2 s and 100 Pa of each co-reactant for 10 s. optB88-vdW is close kin to rev-vdW-DF2, and RPBE has no dispersion, which can give a molecule a false barrier to landing. The model has only the film's own surface and buries free carbon only where a quantity says so, so it can miss the decomposition that ends a real window. It assumes that by-products never return, so that an uphill cycle can run, that a dose of Si or B limits itself, and that just one layer of a compound film can react in a cycle, and mixes freely. It also assumes that H and a co-reactant's own species don't crowd the precursor's, though in DFT's layers they do. Many windows rest on that, so a note gives rev-vdW-DF2's value with shared crowding where it differs. Each cycle has its own list of steps, whose choice can change a carbon-bearing precursor's growth hundreds of times, and decide whether there is any. A full layer can jam, since a step's products need their whole size in it, which can give a false lack of growth. Growth can be very sensitive to those sizes: making one residue 7% smaller cut one cycle's a hundredfold, and giving fragments that differ only in H their own sizes, in place of one, moved some onsets by over 200 K, in several functionals alike. Growth counts as the film's where it's near its composition, the precursor doesn't go on depositing with its residues, and no one foreign solid stays favoured, with over one atom a nm² of its foreign elements on the face, through all the doses (in unlimited growth, the precursor's) of the last cycle, or of most of the last ones where they swing. One usually is after some dose, so a real film may be impure. Growth doesn't count as self-limited where a longer dose of the precursor, or of a co-reactant with Al or Zn, was found to raise the deposit steeply, to several layers. All four functionals put every checked deposition from a halide, a carbonyl or RuO4 too far uphill, by about half of its enthalpy's mean size, so a lack of growth, or etching, may be false even where they agree. This model missed our pass mark against published processes (70% of each outcome right, and temperatures within 50 K, better than guessing their median and 75% in order). So did an earlier version, whose cases guided its changes. It ran at its own doses, on flat faces, and is fitted to no case, but wasn't built blind to any. Growth counted, self-limited or not, at any temperature that the paper tried, unless one foreign solid stayed favoured. The figures are rev-vdW-DF2's. Its new cases are too few for a pass. Of 6 processes that grew the metal, it grew it in 3, but all of those are just old cases with one more dose. In 6 that grew an oxide or a nitride, it grew no metal, but nothing else either. For 7 precursors, its temperatures of decomposition were a mean 219 K from the published ones (42% of the absolute temperature; +162 K with its sign), or 120 K (23%; +40 K) if their carbon can become graphite, against 85 K for guessing their median. Many of the published ones are only upper bounds, and one is disputed. On the old cases, which are no test of the changes, it grew the metal in 19 of the 24 that did (RPBE in 4, and rev-vdW-DF2 in 2 if every adsorbate crowds every other), and wrongly in 3 of the 11 that didn't. It was off by 78 K (16%; +58 K) in 18 lowest reported temperatures of growth, against 47 K for guessing, and by 267 K (50%; +255 K) in 8 of decomposition, or 126 K (24%; +37 K) with graphite, against 86 K. Temperatures outside 50 to 650 °C count as those ends, and without graphite 9 of the 15 precursors didn't decompose below 650 °C. Most of the processes that grew the metal burn the ligands of Ru, Rh or Ir, and none confirms the model's growth from a chloride, or of a silicide or an aluminide. The model also missed our pass mark on published processes for Co, Cu, Ni, Pt, W and four nitrides, with no silicide or aluminide among them. They were listed beforehand, but the model was then changed after runs on closely related cycles, and a few weren't calculated. In rev-vdW-DF2 it grew the metal in 13 of 15 that did (7 if every adsorbate crowds every other, and 4 in RPBE), though two of those were only a Cu precursor's own decomposition. The count stayed at 13 until more of nitrogen's steps were added, which made it 14, but that came after these results had been seen, so the gain is no test. It grew the metal in just 2 of 12 more that had been set aside as poorer tests. It grew a conducting nitride in 2 of 10 that did, and only from 450 °C. Of 28 that gave an oxide, another nitride or nothing, it wrongly grew the conductor in 11 (4 with that crowding), and nothing in 14. With O₂ or O₃ as the only co-reactant, all 12 processes of Co, Cu, Ni and W really gave oxides, but it gave the metal in 7. It was off by a mean 122 K (23% of the absolute temperature; +89 K with its sign) in 11 lowest reported temperatures of growth, most of all on the nitrides, against 79 K for guessing their median. In 11 temperatures of decomposition, many only bounds and none on Cu or Ni, it was off by 264 K (51%; +264 K), or 135 K (26%; +84 K) with graphite, against 66 K. Those figures count as 650 °C the 2 that didn't grow below that, and the 7 that didn't decompose (1 with graphite)."], "members": [{"member": "Ir(100)", "note": "Perhaps lower in rev-vdW-DF2, r²SCAN+rVV10, optB88-vdW and RPBE. The precursor's carbon has no sink in the model's main runs, so any that stays shuts the face, and limits the growth by assumption. A lack of deposition by the precursor alone, or a window's upper end, is therefore no sign that it's stable. In the other limit, if its carbon can also become graphite with no barrier, which may be too easy, the precursor alone first goes on depositing at 175 °C in rev-vdW-DF2. Only bare C atoms and chains become graphite, so any other fragments can jam the face, and delay that by over 100 K.", "rev-vdW-DF2": 323.0, "r²SCAN+rVV10": 323.0, "optB88-vdW": 323.0, "RPBE": 323.0}, {"member": "Ir(111)", "note": "None up to 923 K in RPBE. Perhaps lower in rev-vdW-DF2, r²SCAN+rVV10 and optB88-vdW. The precursor's carbon has no sink in the model's main runs, so any that stays shuts the face, and limits the growth by assumption. A lack of deposition by the precursor alone, or a window's upper end, is therefore no sign that it's stable. In the other limit, if its carbon can also become graphite with no barrier, which may be too easy, the precursor alone first goes on depositing at 175 °C in rev-vdW-DF2. Only bare C atoms and chains become graphite, so any other fragments can jam the face, and delay that by over 100 K.", "rev-vdW-DF2": 323.0, "r²SCAN+rVV10": 323.0, "optB88-vdW": 323.0}, {"member": "Ir(211)", "note": "Perhaps lower in rev-vdW-DF2, r²SCAN+rVV10, optB88-vdW and RPBE. In the model all sites are alike, and each fragment and top has the best place that was found, so on this face every site can act as the step's edge, and the terraces have no paths of their own. As the precursor lands, a ligand already lets go of much of its hold on the metal, so its binding includes that, and its first barriers aren't those of the whole molecule. Whether a search finds such a form is partly chance, and can make similar precursors' binding differ by over 2 eV. The precursor's carbon has no sink in the model's main runs, so any that stays shuts the face, and limits the growth by assumption. A lack of deposition by the precursor alone, or a window's upper end, is therefore no sign that it's stable. In the other limit, if its carbon can also become graphite with no barrier, which may be too easy, the precursor alone first goes on depositing at 200 °C in rev-vdW-DF2. Only bare C atoms and chains become graphite, so any other fragments can jam the face, and delay that by over 100 K.", "rev-vdW-DF2": 323.0, "r²SCAN+rVV10": 323.0, "optB88-vdW": 323.0, "RPBE": 323.0}], "agreement": {"margin": 25.0, "all methods but RPBE": {"on_each_member's_sign": {"agree": 3, "disagree": 0}, "on_each_pair's_order": {"agree": 0, "disagree": 0, "too_close_to_tell": 3}}, "all methods": {"on_each_member's_sign": {"agree": 3, "disagree": 0}, "on_each_pair's_order": {"agree": 0, "disagree": 0, "too_close_to_tell": 3}}, "r²SCAN+rVV10 against rev-vdW-DF2": {"on_each_member's_sign": {"agree": 3, "disagree": 0}, "on_each_pair's_order": {"agree": 0, "disagree": 0, "too_close_to_tell": 3}, "mean_difference": 0.0, "mean_absolute_difference_as_percent_of_the_mean_size": 0.0, "mean_absolute_difference_in_changes_between_members_as_percent_of_their_mean_size": null}, "optB88-vdW against rev-vdW-DF2": {"on_each_member's_sign": {"agree": 3, "disagree": 0}, "on_each_pair's_order": {"agree": 0, "disagree": 0, "too_close_to_tell": 3}, "mean_difference": 0.0, "mean_absolute_difference_as_percent_of_the_mean_size": 0.0, "mean_absolute_difference_in_changes_between_members_as_percent_of_their_mean_size": null}, "RPBE against rev-vdW-DF2": {"on_each_member's_sign": {"agree": 2, "disagree": 0}, "on_each_pair's_order": {"agree": 0, "disagree": 0, "too_close_to_tell": 1}, "mean_difference": 0.0, "mean_absolute_difference_as_percent_of_the_mean_size": 0.0, "mean_absolute_difference_in_changes_between_members_as_percent_of_their_mean_size": null}}}, {"quantity": "the lowest temperature at which the precursor by itself goes on depositing if its carbon can also become graphite with no barrier, in K", "methods_and_checks": ["Our own mean-field simulations of thermal ALD on one face of the film, every 25 °C from 50 to 650 °C, with rate constants from plane-wave DFT: rev-vdW-DF2's structures and vibrations, and each functional's single points. Doses are 10 Pa of the precursor for 2 s and 100 Pa of each co-reactant for 10 s. optB88-vdW is close kin to rev-vdW-DF2, and RPBE has no dispersion, which can give a molecule a false barrier to landing. The model has only the film's own surface and buries free carbon only where a quantity says so, so it can miss the decomposition that ends a real window. It assumes that by-products never return, so that an uphill cycle can run, that a dose of Si or B limits itself, and that just one layer of a compound film can react in a cycle, and mixes freely. It also assumes that H and a co-reactant's own species don't crowd the precursor's, though in DFT's layers they do. Many windows rest on that, so a note gives rev-vdW-DF2's value with shared crowding where it differs. Each cycle has its own list of steps, whose choice can change a carbon-bearing precursor's growth hundreds of times, and decide whether there is any. A full layer can jam, since a step's products need their whole size in it, which can give a false lack of growth. Growth can be very sensitive to those sizes: making one residue 7% smaller cut one cycle's a hundredfold, and giving fragments that differ only in H their own sizes, in place of one, moved some onsets by over 200 K, in several functionals alike. Growth counts as the film's where it's near its composition, the precursor doesn't go on depositing with its residues, and no one foreign solid stays favoured, with over one atom a nm² of its foreign elements on the face, through all the doses (in unlimited growth, the precursor's) of the last cycle, or of most of the last ones where they swing. One usually is after some dose, so a real film may be impure. Growth doesn't count as self-limited where a longer dose of the precursor, or of a co-reactant with Al or Zn, was found to raise the deposit steeply, to several layers. All four functionals put every checked deposition from a halide, a carbonyl or RuO4 too far uphill, by about half of its enthalpy's mean size, so a lack of growth, or etching, may be false even where they agree. This model missed our pass mark against published processes (70% of each outcome right, and temperatures within 50 K, better than guessing their median and 75% in order). So did an earlier version, whose cases guided its changes. It ran at its own doses, on flat faces, and is fitted to no case, but wasn't built blind to any. Growth counted, self-limited or not, at any temperature that the paper tried, unless one foreign solid stayed favoured. The figures are rev-vdW-DF2's. Its new cases are too few for a pass. Of 6 processes that grew the metal, it grew it in 3, but all of those are just old cases with one more dose. In 6 that grew an oxide or a nitride, it grew no metal, but nothing else either. For 7 precursors, its temperatures of decomposition were a mean 219 K from the published ones (42% of the absolute temperature; +162 K with its sign), or 120 K (23%; +40 K) if their carbon can become graphite, against 85 K for guessing their median. Many of the published ones are only upper bounds, and one is disputed. On the old cases, which are no test of the changes, it grew the metal in 19 of the 24 that did (RPBE in 4, and rev-vdW-DF2 in 2 if every adsorbate crowds every other), and wrongly in 3 of the 11 that didn't. It was off by 78 K (16%; +58 K) in 18 lowest reported temperatures of growth, against 47 K for guessing, and by 267 K (50%; +255 K) in 8 of decomposition, or 126 K (24%; +37 K) with graphite, against 86 K. Temperatures outside 50 to 650 °C count as those ends, and without graphite 9 of the 15 precursors didn't decompose below 650 °C. Most of the processes that grew the metal burn the ligands of Ru, Rh or Ir, and none confirms the model's growth from a chloride, or of a silicide or an aluminide. The model also missed our pass mark on published processes for Co, Cu, Ni, Pt, W and four nitrides, with no silicide or aluminide among them. They were listed beforehand, but the model was then changed after runs on closely related cycles, and a few weren't calculated. In rev-vdW-DF2 it grew the metal in 13 of 15 that did (7 if every adsorbate crowds every other, and 4 in RPBE), though two of those were only a Cu precursor's own decomposition. The count stayed at 13 until more of nitrogen's steps were added, which made it 14, but that came after these results had been seen, so the gain is no test. It grew the metal in just 2 of 12 more that had been set aside as poorer tests. It grew a conducting nitride in 2 of 10 that did, and only from 450 °C. Of 28 that gave an oxide, another nitride or nothing, it wrongly grew the conductor in 11 (4 with that crowding), and nothing in 14. With O₂ or O₃ as the only co-reactant, all 12 processes of Co, Cu, Ni and W really gave oxides, but it gave the metal in 7. It was off by a mean 122 K (23% of the absolute temperature; +89 K with its sign) in 11 lowest reported temperatures of growth, most of all on the nitrides, against 79 K for guessing their median. In 11 temperatures of decomposition, many only bounds and none on Cu or Ni, it was off by 264 K (51%; +264 K), or 135 K (26%; +84 K) with graphite, against 66 K. Those figures count as 650 °C the 2 that didn't grow below that, and the 7 that didn't decompose (1 with graphite)."], "members": [{"member": "Ir(100)", "note": "With shared crowding, 473 K. The precursor's carbon has no sink in the model's main runs, so any that stays shuts the face, and limits the growth by assumption. A lack of deposition by the precursor alone, or a window's upper end, is therefore no sign that it's stable. In the other limit, if its carbon can also become graphite with no barrier, which may be too easy, the precursor alone first goes on depositing at 175 °C in rev-vdW-DF2. Only bare C atoms and chains become graphite, so any other fragments can jam the face, and delay that by over 100 K.", "rev-vdW-DF2": 448.0, "r²SCAN+rVV10": 448.0, "optB88-vdW": 473.0, "RPBE": 448.0}, {"member": "Ir(111)", "note": "The precursor's carbon has no sink in the model's main runs, so any that stays shuts the face, and limits the growth by assumption. A lack of deposition by the precursor alone, or a window's upper end, is therefore no sign that it's stable. In the other limit, if its carbon can also become graphite with no barrier, which may be too easy, the precursor alone first goes on depositing at 175 °C in rev-vdW-DF2. Only bare C atoms and chains become graphite, so any other fragments can jam the face, and delay that by over 100 K.", "rev-vdW-DF2": 448.0, "r²SCAN+rVV10": 473.0, "optB88-vdW": 448.0, "RPBE": 523.0}, {"member": "Ir(211)", "note": "In the model all sites are alike, and each fragment and top has the best place that was found, so on this face every site can act as the step's edge, and the terraces have no paths of their own. As the precursor lands, a ligand already lets go of much of its hold on the metal, so its binding includes that, and its first barriers aren't those of the whole molecule. Whether a search finds such a form is partly chance, and can make similar precursors' binding differ by over 2 eV. The precursor's carbon has no sink in the model's main runs, so any that stays shuts the face, and limits the growth by assumption. A lack of deposition by the precursor alone, or a window's upper end, is therefore no sign that it's stable. In the other limit, if its carbon can also become graphite with no barrier, which may be too easy, the precursor alone first goes on depositing at 200 °C in rev-vdW-DF2. Only bare C atoms and chains become graphite, so any other fragments can jam the face, and delay that by over 100 K.", "rev-vdW-DF2": 473.0, "r²SCAN+rVV10": 498.0, "optB88-vdW": 498.0, "RPBE": 448.0}], "agreement": {"margin": 25.0, "all methods but RPBE": {"on_each_member's_sign": {"agree": 3, "disagree": 0}, "on_each_pair's_order": {"agree": 0, "disagree": 0, "too_close_to_tell": 3}}, "all methods": {"on_each_member's_sign": {"agree": 3, "disagree": 0}, "on_each_pair's_order": {"agree": 0, "disagree": 1, "too_close_to_tell": 2}}, "r²SCAN+rVV10 against rev-vdW-DF2": {"on_each_member's_sign": {"agree": 3, "disagree": 0}, "on_each_pair's_order": {"agree": 0, "disagree": 0, "too_close_to_tell": 3}, "mean_difference": 16.7, "mean_absolute_difference_as_percent_of_the_mean_size": 3.7, "mean_absolute_difference_in_changes_between_members_as_percent_of_their_mean_size": null}, "optB88-vdW against rev-vdW-DF2": {"on_each_member's_sign": {"agree": 3, "disagree": 0}, "on_each_pair's_order": {"agree": 0, "disagree": 0, "too_close_to_tell": 3}, "mean_difference": 16.7, "mean_absolute_difference_as_percent_of_the_mean_size": 3.7, "mean_absolute_difference_in_changes_between_members_as_percent_of_their_mean_size": null}, "RPBE against rev-vdW-DF2": {"on_each_member's_sign": {"agree": 3, "disagree": 0}, "on_each_pair's_order": {"agree": 0, "disagree": 0, "too_close_to_tell": 3}, "mean_difference": 16.7, "mean_absolute_difference_as_percent_of_the_mean_size": 7.3, "mean_absolute_difference_in_changes_between_members_as_percent_of_their_mean_size": null}}}, {"quantity": "the width of the film's window of self-limited growth up to 400 °C, in K (25 for each temperature in it)", "methods_and_checks": ["Our own mean-field simulations of thermal ALD on one face of the film, every 25 °C from 50 to 650 °C, with rate constants from plane-wave DFT: rev-vdW-DF2's structures and vibrations, and each functional's single points. Doses are 10 Pa of the precursor for 2 s and 100 Pa of each co-reactant for 10 s. optB88-vdW is close kin to rev-vdW-DF2, and RPBE has no dispersion, which can give a molecule a false barrier to landing. The model has only the film's own surface and buries free carbon only where a quantity says so, so it can miss the decomposition that ends a real window. It assumes that by-products never return, so that an uphill cycle can run, that a dose of Si or B limits itself, and that just one layer of a compound film can react in a cycle, and mixes freely. It also assumes that H and a co-reactant's own species don't crowd the precursor's, though in DFT's layers they do. Many windows rest on that, so a note gives rev-vdW-DF2's value with shared crowding where it differs. Each cycle has its own list of steps, whose choice can change a carbon-bearing precursor's growth hundreds of times, and decide whether there is any. A full layer can jam, since a step's products need their whole size in it, which can give a false lack of growth. Growth can be very sensitive to those sizes: making one residue 7% smaller cut one cycle's a hundredfold, and giving fragments that differ only in H their own sizes, in place of one, moved some onsets by over 200 K, in several functionals alike. Growth counts as the film's where it's near its composition, the precursor doesn't go on depositing with its residues, and no one foreign solid stays favoured, with over one atom a nm² of its foreign elements on the face, through all the doses (in unlimited growth, the precursor's) of the last cycle, or of most of the last ones where they swing. One usually is after some dose, so a real film may be impure. Growth doesn't count as self-limited where a longer dose of the precursor, or of a co-reactant with Al or Zn, was found to raise the deposit steeply, to several layers. All four functionals put every checked deposition from a halide, a carbonyl or RuO4 too far uphill, by about half of its enthalpy's mean size, so a lack of growth, or etching, may be false even where they agree. This model missed our pass mark against published processes (70% of each outcome right, and temperatures within 50 K, better than guessing their median and 75% in order). So did an earlier version, whose cases guided its changes. It ran at its own doses, on flat faces, and is fitted to no case, but wasn't built blind to any. Growth counted, self-limited or not, at any temperature that the paper tried, unless one foreign solid stayed favoured. The figures are rev-vdW-DF2's. Its new cases are too few for a pass. Of 6 processes that grew the metal, it grew it in 3, but all of those are just old cases with one more dose. In 6 that grew an oxide or a nitride, it grew no metal, but nothing else either. For 7 precursors, its temperatures of decomposition were a mean 219 K from the published ones (42% of the absolute temperature; +162 K with its sign), or 120 K (23%; +40 K) if their carbon can become graphite, against 85 K for guessing their median. Many of the published ones are only upper bounds, and one is disputed. On the old cases, which are no test of the changes, it grew the metal in 19 of the 24 that did (RPBE in 4, and rev-vdW-DF2 in 2 if every adsorbate crowds every other), and wrongly in 3 of the 11 that didn't. It was off by 78 K (16%; +58 K) in 18 lowest reported temperatures of growth, against 47 K for guessing, and by 267 K (50%; +255 K) in 8 of decomposition, or 126 K (24%; +37 K) with graphite, against 86 K. Temperatures outside 50 to 650 °C count as those ends, and without graphite 9 of the 15 precursors didn't decompose below 650 °C. Most of the processes that grew the metal burn the ligands of Ru, Rh or Ir, and none confirms the model's growth from a chloride, or of a silicide or an aluminide. The model also missed our pass mark on published processes for Co, Cu, Ni, Pt, W and four nitrides, with no silicide or aluminide among them. They were listed beforehand, but the model was then changed after runs on closely related cycles, and a few weren't calculated. In rev-vdW-DF2 it grew the metal in 13 of 15 that did (7 if every adsorbate crowds every other, and 4 in RPBE), though two of those were only a Cu precursor's own decomposition. The count stayed at 13 until more of nitrogen's steps were added, which made it 14, but that came after these results had been seen, so the gain is no test. It grew the metal in just 2 of 12 more that had been set aside as poorer tests. It grew a conducting nitride in 2 of 10 that did, and only from 450 °C. Of 28 that gave an oxide, another nitride or nothing, it wrongly grew the conductor in 11 (4 with that crowding), and nothing in 14. With O₂ or O₃ as the only co-reactant, all 12 processes of Co, Cu, Ni and W really gave oxides, but it gave the metal in 7. It was off by a mean 122 K (23% of the absolute temperature; +89 K with its sign) in 11 lowest reported temperatures of growth, most of all on the nitrides, against 79 K for guessing their median. In 11 temperatures of decomposition, many only bounds and none on Cu or Ni, it was off by 264 K (51%; +264 K), or 135 K (26%; +84 K) with graphite, against 66 K. Those figures count as 650 °C the 2 that didn't grow below that, and the 7 that didn't decompose (1 with graphite)."], "members": [{"member": "Ir(100)", "note": "With shared crowding, 175 K. At 225 °C rev-vdW-DF2 favours solid C after Ir(acac)(CO)2, by 1.11 eV an atom; and IrO2 after O2, by 0.49 eV an atom. The model keeps such atoms on top, for another dose to remove, so a real film may be less pure, or that solid. The precursor's carbon has no sink in the model's main runs, so any that stays shuts the face, and limits the growth by assumption. A lack of deposition by the precursor alone, or a window's upper end, is therefore no sign that it's stable. In the other limit, if its carbon can also become graphite with no barrier, which may be too easy, the precursor alone first goes on depositing at 175 °C in rev-vdW-DF2. Only bare C atoms and chains become graphite, so any other fragments can jam the face, and delay that by over 100 K. IrO2 or IrO3 leaves as fast as its vapour pressure in the model allows at 325 to 650 °C in rev-vdW-DF2; 500 to 650 °C in r²SCAN+rVV10; 350 to 650 °C in optB88-vdW. That rate is an upper bound, and the pressure can be several powers of ten off, so any etching, onset or end of growth there is unsure. Up to 400 °C the film is etched as IrO3 in only some functionals (400 °C in rev-vdW-DF2; 50 to 400 °C in RPBE), so that may be their error. At 50 °C that gas's vapour pressure is about 1e-21 Pa in rev-vdW-DF2, 1e-30 Pa in r²SCAN+rVV10, 1e-22 Pa in optB88-vdW and 1e2 Pa in RPBE.", "rev-vdW-DF2": 350.0, "r²SCAN+rVV10": 375.0, "optB88-vdW": 350.0, "RPBE": 0.0}, {"member": "Ir(111)", "note": "With shared crowding, 0 K. The precursor's own deposition leaves 75 K of rev-vdW-DF2's window if its carbon can also become graphite with no barrier. At 225 °C rev-vdW-DF2 favours solid C after Ir(acac)(CO)2, by 0.89 eV an atom; and IrO2 after O2, by 0.47 eV an atom. The model keeps such atoms on top, for another dose to remove, so a real film may be less pure, or that solid. The precursor's carbon has no sink in the model's main runs, so any that stays shuts the face, and limits the growth by assumption. A lack of deposition by the precursor alone, or a window's upper end, is therefore no sign that it's stable. In the other limit, if its carbon can also become graphite with no barrier, which may be too easy, the precursor alone first goes on depositing at 175 °C in rev-vdW-DF2. Only bare C atoms and chains become graphite, so any other fragments can jam the face, and delay that by over 100 K. IrO2 or IrO3 leaves as fast as its vapour pressure in the model allows at 325 to 650 °C in rev-vdW-DF2; 500 to 650 °C in r²SCAN+rVV10; 325 to 650 °C in optB88-vdW. That rate is an upper bound, and the pressure can be several powers of ten off, so any etching, onset or end of growth there is unsure. Up to 400 °C the film is etched as IrO3 in only some functionals (50 to 400 °C in RPBE), so that may be their error. At 50 °C that gas's vapour pressure is about 1e-21 Pa in rev-vdW-DF2, 1e-30 Pa in r²SCAN+rVV10, 1e-22 Pa in optB88-vdW and 1e2 Pa in RPBE.", "rev-vdW-DF2": 200.0, "optB88-vdW": 175.0, "RPBE": 0.0}, {"member": "Ir(211)", "note": "With shared crowding, 175 K. The precursor's own deposition leaves 50 K of rev-vdW-DF2's window if its carbon can also become graphite with no barrier. At 275 °C rev-vdW-DF2 favours solid C after Ir(acac)(CO)2, by 1.14 eV an atom; and IrO2 after O2, by 0.44 eV an atom. The model keeps such atoms on top, for another dose to remove, so a real film may be less pure, or that solid. In the model all sites are alike, and each fragment and top has the best place that was found, so on this face every site can act as the step's edge, and the terraces have no paths of their own. As the precursor lands, a ligand already lets go of much of its hold on the metal, so its binding includes that, and its first barriers aren't those of the whole molecule. Whether a search finds such a form is partly chance, and can make similar precursors' binding differ by over 2 eV. The precursor's carbon has no sink in the model's main runs, so any that stays shuts the face, and limits the growth by assumption. A lack of deposition by the precursor alone, or a window's upper end, is therefore no sign that it's stable. In the other limit, if its carbon can also become graphite with no barrier, which may be too easy, the precursor alone first goes on depositing at 200 °C in rev-vdW-DF2. Only bare C atoms and chains become graphite, so any other fragments can jam the face, and delay that by over 100 K. IrO2 or IrO3 leaves as fast as its vapour pressure in the model allows at 325 to 650 °C in rev-vdW-DF2; 500 to 650 °C in r²SCAN+rVV10; 325 to 650 °C in optB88-vdW. That rate is an upper bound, and the pressure can be several powers of ten off, so any etching, onset or end of growth there is unsure. At 100 °C that gas's vapour pressure is about 1e-16 Pa in rev-vdW-DF2, 1e-25 Pa in r²SCAN+rVV10, 1e-17 Pa in optB88-vdW and 1e3 Pa in RPBE.", "r²SCAN+rVV10": 300.0, "RPBE": 50.0}]}]}